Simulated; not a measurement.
{"title": "Electromigration barriers: the Al antisite with a vacancy in Al3V", "crystal": {"formula": "Al3V", "structure": "D022", "space group": "I4/mmm (139)", "r²SCAN conventional cell's edges in Å, and its angles": [3.745, 3.745, 8.241, 90.0, 90.0, 90.0]}, "method": "Plane-wave PAW DFT in our DFT code, in a periodic cell of 108 sites, at the perfect crystal's lattice at 0 K, with no spin–orbit coupling or zero-point energy. The learned potential PET-MAD proposed the starting structures, and gives none of the values. Structures and vibrations are r²SCAN's, without spin, with 0.25 eV of Gaussian smearing and k-points about 0.25 Å⁻¹ apart. Energies are single points on an interpolated mesh that is three times as fine, extrapolated from 0.15 eV of smearing to none, each with a search for lower electronic and magnetic states at 0.40 Å⁻¹. PBEsol and RPBE take those structures, scaled to their own volumes of the crystal. The smooth cutoff's middle is 390 eV in r²SCAN and 360 eV in the others. Each energy is corrected to zero pressure, by r²SCAN's stress and bulk modulus. The vibrations of form 2, the saddle of hop 12 and the saddle of hop 13 were run separately, in 17 minutes on an H100, and aren't among its listed runs.", "lab_check": "This method missed its lab check. The main method differed from the measured values of 12 energies of vacancies' formation and migration by 12% on average; 5 elements' activation energies of self-diffusion by 3% on average; 5 elements' diffusion coefficients at high temperatures by a factor of 6.9 on average (all too low); 7 tracers' activation energies in compounds by 27% on average (5 too high); and 4 tracers' diffusion coefficients in compounds by a factor of 110 on average (all too low). Those are in Al, Co, Cu, Mo, MoSi2, Ni2Si, Ni3Al, NiAl, TiAl and W, and we found no firm value for Ru, Rh or Ir. Only the compounds' tracers were outside our limits. Compounds were taken as exactly stoichiometric, though a slight excess of one element can move their energies by more than these misses.", "our_tests": "In r²SCAN, in five or six crystals of high symmetry, cells of over twice the size moved 24 single defects' formation energies by 2% on average (0.13 eV at most), and 10 vacancies' barriers by 2% (0.08 eV). One of those cells' 9 searches for an interstitial missed its lowest form, by 0.2 eV. Denser k-points moved such energies by under 1% on average, and prefactors by up to threefold. A second search, on another potential, repeated 20 of 20 defects' barriers, and VASP's single points differed on 13 by under 1% on average (0.04 eV at most). A search can still miss a lower form or route. ", "about": "As this defect travels it carries 1 Al atom with it and 2 V atoms the other way. A migration barrier is the highest saddle of the lowest route found on which the defect advances without end, over the lowest form that has the same atoms, which needn't lie on that route. How much it carries depends on its number too, so the activation energy adds its formation energy, with atoms taken from or given to the bulk. That is an effective energy at 300 °C, with the chemical potentials that the bulk's single defects set at the exact composition. Rates are from classical harmonic transition-state theory, with the forms in equilibrium with each other, and are poor for barriers under about 0.15 eV. All methods use r²SCAN's vibrations of all the free atoms, in which any mode under 1.0 THz counts as that, but for a saddle's unstable one. Diffusion is that of a walk on the listed hops. A hop with no prefactor of its own takes that of r²SCAN's limiting one, and a form with no vibrations of its own takes the entropy of r²SCAN's lowest. The walk's count of parallel paths can be threefold off. The temperatures stand for a working chip, an accelerated test and the hottest step in making its wiring, at zero pressure. The current's force isn't calculated here. Lengths are in Å, volumes in Å³, charges in e and moments in μB. Bader charges are rough, and are left out where the program found their basins unstable.", "search": {"about": "The potential tried hops of near atoms of either element into an empty site, and of two in a chain where one alone fell back. The defect had to stay within about 5 Å across, with at most three further misplaced atoms or empty sites. It sought no saddle over 7 eV. r²SCAN screened the likely hops by single points, and refined the lowest routes by climbing-image elastic bands.", "on the potential": {"forms": 82, "elastic bands": 231}, "in r²SCAN": {"single points": 58, "relaxations": 14, "elastic bands": 14}}, "effective formation energy of its lowest form, eV": {"r²SCAN": 3.36, "PBEsol": 3.08, "RPBE": 2.93, "spread": "0.43 eV, or 14% of their mean size"}, "binding energy of form 1 against its parts far apart (V vacancy and Al on V's site), in eV, positive if bound": {"r²SCAN": 0.09, "PBEsol": 0.08, "RPBE": 0.1}, "supercell": [[0.0, -11.2342, 0.0], [-11.2342, 0.0, 0.0], [5.6171, -5.6171, -12.3617]], "perfect crystal, in r²SCAN": {"Al": {}, "V": {}}, "forms, with energies over each method's lowest": [{"form": 1, "energy, eV": {"r²SCAN": 0.0, "PBEsol": 0.0, "RPBE": 0.0}, "in r²SCAN": {"parts": [{"part": "V vacancy", "neighbours": {"Al": "1 at 2.56, 3 at 2.58, 8 at 2.80 to 2.82"}, "neighbours in the perfect cell": {"Al": "4 at 2.65, 8 at 2.78"}}, {"part": "Al on V's site", "neighbours": {"Al": "3 at 2.71, 1 at 2.73, 4 at 2.80, 4 at 2.83"}}], "the parts' distances from each other, from an antisite's lattice site": [4.9], "structure": {"elements, in order": "Al82V25", "positions": [[-3.8069, -11.1724, -4.1524], [-1.8276, -11.2362, -6.18], [-3.7389, -9.3292, -6.1904], [0.0053, -11.2364, -4.1214], [1.8698, -11.2397, -6.1696], [0.0138, -9.3488, -6.1867], [-7.447, -11.1788, -4.1252], [-5.6497, -11.2402, -6.1901], [-7.5266, -9.3503, -6.1915], [-5.6157, -9.3631, -0.0459], [-3.7261, -9.3622, -2.0507], [-5.6204, -7.4671, -2.0414], [-3.8003, -7.5319, -4.1252], [-1.8654, -7.4745, -6.1702], [-3.7392, -5.6146, -6.1697], [-1.8697, -9.3633, -0.0128], [-0.0005, -9.3643, -2.0539], [-1.8757, -7.4823, -2.0703], [-0.0014, -7.484, -4.1126], [1.8717, -7.476, -6.1615], [0.007, -5.6182, -6.1753], [-9.366, -9.3722, -0.0085], [-7.5117, -9.3586, -2.0416], [-9.3651, -7.48, -2.0609], [-7.4379, -7.5412, -4.1062], [-5.6286, -7.4522, -6.1915], [-7.5031, -5.6167, -6.1614], [-1.8155, -13.1635, -8.2494], [0.0187, -13.1246, -10.3076], [-1.8194, -11.2344, -10.3068], [-5.6067, -5.6129, -0.0084], [-3.7399, -5.6168, -2.07], [-5.6148, -3.7444, -2.0539], [-3.7426, -3.7503, -4.1214], [-1.8595, -3.7572, -6.185], [-3.7428, -13.1515, -6.1801], [1.8767, -13.1182, -8.2425], [3.7352, -13.1219, -10.3017], [1.8719, -11.2313, -10.3053], [-1.8835, -5.6194, -0.002], [0.0015, -5.6152, -2.0511], [-1.8754, -3.7452, -2.0589], [0.0001, -3.7451, -4.1147], [1.8733, -3.7519, -6.1753], [0.0124, -13.1195, -6.185], [-5.6568, -13.1483, -8.2279], [-3.7446, -13.1595, -10.3068], [-5.6639, -11.2359, -10.2997], [-9.3607, -5.6181, 0.0189], [-7.4991, -5.614, -2.0608], [-9.3639, -3.7464, -2.0511], [-7.4953, -3.7437, -4.1126], [-5.6303, -3.7588, -6.1866], [-7.5046, -13.1137, -6.1702], [-1.8306, -9.3221, -8.2279], [0.0141, -9.3484, -10.3015], [-1.8569, -7.4798, -10.3018], [-5.6156, -1.875, -0.0127], [-3.7402, -1.8672, -2.0802], [-5.6167, -11.253, -2.0508], [1.8704, -9.3499, -8.2332], [3.7355, -9.3495, -10.2969], [1.8718, -7.485, -10.3085], [-1.8748, -1.8699, -0.0069], [0.0004, -1.8693, -2.0589], [-1.8777, -11.2389, -2.0803], [-5.6598, -9.319, -8.1917], [-3.7429, -9.3149, -10.2998], [-5.6293, -7.4801, -10.2969], [-9.3594, -1.8611, -0.0021], [-7.4968, -1.8692, -2.0704], [-9.3622, -11.2389, -2.0701], [-1.8607, -5.6212, -8.2426], [0.0106, -5.6174, -10.311], [-1.8543, -14.9975, -10.3077], [1.8753, -5.62, -8.2404], [3.7403, -5.6166, -10.3086], [1.8729, -14.9894, -10.3109], [-5.6291, -5.6152, -8.2333], [-3.7476, -5.6165, -10.3054], [-5.6305, -14.993, -10.3016], [-3.7294, -11.2495, -8.2297], [0.019, -11.2397, -8.2521], [3.7267, -11.2333, -8.2403], [-3.7455, -7.4714, -8.2404], [-1.8827, -9.3637, -4.1387], [0.0179, -7.4713, -8.2455], [1.8734, -9.3545, -4.1092], [3.7258, -7.4705, -8.2327], [-7.4926, -7.4862, 0.0181], [-5.6246, -5.6182, -4.1092], [-3.7393, -3.7638, -8.2522], [-3.7445, -7.4965, -0.0136], [-1.8712, -5.6164, -4.1142], [0.0247, -3.7694, -8.2498], [0.0015, -7.4839, 0.0249], [1.8711, -5.6161, -4.1003], [3.7266, -3.7626, -8.2455], [-7.4949, -3.7461, 0.0249], [-5.6156, -1.8627, -4.1386], [-3.7401, -3.7387, -0.0034], [-1.8778, -1.8672, -4.1465], [0.0043, -3.7489, 0.033], [1.8714, -1.8738, -4.1142], [-7.4822, -0.0001, -0.0137], [-3.7458, 0.0011, -0.0257], [-0.0059, -0.0045, -0.0034]]}}}, {"form": 2, "energy, eV": {"r²SCAN": 0.14, "PBEsol": 0.09, "RPBE": 0.1}, "in r²SCAN": {"parts": ["V vacancy", "Al on V's site"], "the parts' distances from each other, from an antisite's lattice site": [5.3], "its vibrations' entropy over form 1's, with thermal expansion, in k": 0.9, "its share of these defects at 300 °C": 0.07}}, {"form": 3, "energy, eV": {"r²SCAN": 0.32, "PBEsol": 0.31, "RPBE": 0.29}, "in r²SCAN": {"parts": ["V vacancy", "Al on V's site"], "the parts' distances from each other, from an antisite's lattice site": [3.74]}}, {"form": 4, "energy, eV": {"r²SCAN": 1.55, "PBEsol": 1.41, "RPBE": 1.38}, "in r²SCAN": {"parts": [{"part": "Al vacancy", "site's multiplicity and symmetry": "4, -4m2"}, "Al on V's site", "Al on V's site"], "the parts' distances from each other, from an antisite's lattice site": [2.78, 2.78, 3.74]}}, {"form": 5, "energy, eV": {"r²SCAN": 1.71, "PBEsol": 1.57, "RPBE": 1.54}, "in r²SCAN": {"parts": [{"part": "Al vacancy", "site's multiplicity and symmetry": "4, -4m2"}, "Al on V's site", "Al on V's site"], "the parts' distances from each other, from an antisite's lattice site": [2.78, 2.78, 4.9]}}, {"form": 6, "energy, eV": {"r²SCAN": 1.94, "PBEsol": 1.8, "RPBE": 1.75}, "in r²SCAN": {"parts": [{"part": "Al vacancy", "site's multiplicity and symmetry": "4, -4m2"}, "Al on V's site", "Al on V's site"], "the parts' distances from each other, from an antisite's lattice site": [2.78, 4.67, 3.74]}}, {"form": 7, "energy, eV": {"r²SCAN": 2.34, "PBEsol": 2.18, "RPBE": 2.09}, "in r²SCAN": {"parts": ["V vacancy", "Al on V's site", "Al on V's site", {"part": "V on Al's site", "site's multiplicity and symmetry": "4, -4m2", "moment": 1.02}], "the parts' distances from each other, from an antisite's lattice site": [4.9, 4.9, 2.78, 3.74, 2.78, 2.78]}}, {"form": 8, "energy, eV": {"r²SCAN": 2.72, "PBEsol": 2.56, "RPBE": 2.44}, "in r²SCAN": {"parts": ["V vacancy", "Al on V's site", "Al on V's site", {"part": "V on Al's site", "site's multiplicity and symmetry": "4, -4m2", "moment": 1.16}], "the parts' distances from each other, from an antisite's lattice site": [4.9, 4.9, 2.78, 3.74, 2.78, 4.67]}}, {"form": 9, "energy, eV": {"r²SCAN": 2.74, "PBEsol": 2.62, "RPBE": 2.51}, "in r²SCAN": {"parts": ["V vacancy", "Al on V's site", "Al on V's site", {"part": "V on Al's site", "site's multiplicity and symmetry": "4, -4m2", "moment": 1.46}], "the parts' distances from each other, from an antisite's lattice site": [4.9, 3.74, 2.78, 4.9, 2.78, 2.78]}}, {"form": 10, "energy, eV": {"r²SCAN": 2.78, "PBEsol": 2.74, "RPBE": 2.55}, "in r²SCAN": {"parts": ["V vacancy", "Al on V's site", "Al on V's site", {"part": "V on Al's site", "site's multiplicity and symmetry": "2, 4/mmm", "moment": 1.29}], "the parts' distances from each other, from an antisite's lattice site": [3.74, 4.9, 2.65, 4.9, 2.65, 4.12]}}, {"form": 11, "energy, eV": {"r²SCAN": 3.92, "PBEsol": 3.72, "RPBE": 3.56}, "in r²SCAN": {"parts": [{"part": "Al vacancy", "site's multiplicity and symmetry": "4, -4m2"}, "Al on V's site", "Al on V's site", "Al on V's site", {"part": "V on Al's site", "site's multiplicity and symmetry": "4, -4m2", "moment": 1.81}], "the parts' distances from each other, from an antisite's lattice site": [2.78, 2.78, 2.78, 2.65, 4.9, 4.9, 2.78, 3.74, 2.78, 4.67]}}, {"form": 12, "energy, eV": {"r²SCAN": 3.95, "PBEsol": 3.55, "RPBE": 3.44}, "in r²SCAN": {"parts": [{"part": "Al vacancy", "site's multiplicity and symmetry": "4, -4m2"}, "Al on V's site", "Al on V's site", "Al on V's site", {"part": "V on Al's site", "site's multiplicity and symmetry": "2, 4/mmm"}], "the parts' distances from each other, from an antisite's lattice site": [2.78, 2.78, 2.78, 2.78, 3.74, 4.9, 2.65, 4.9, 2.65, 4.12]}}, {"form": 13, "energy, eV": {"r²SCAN": 3.97, "PBEsol": 3.83, "RPBE": 3.65}, "in r²SCAN": {"parts": [{"part": "Al vacancy", "site's multiplicity and symmetry": "4, -4m2"}, "Al on V's site", "Al on V's site", "Al on V's site", {"part": "V on Al's site", "site's multiplicity and symmetry": "4, -4m2", "moment": 1.88}], "the parts' distances from each other, from an antisite's lattice site": [4.67, 2.78, 2.78, 2.65, 4.9, 3.74, 2.78, 4.9, 2.78, 2.78]}}], "hops, with energies likewise": [{"hop": 1, "from form": 4, "to form": 3, "moves": ["Al goes 2.58 Å along about ⟨20-1⟩, from V's site to Al's site"], "saddle, eV": {"r²SCAN": 1.94, "PBEsol": 1.71, "RPBE": 1.64}}, {"hop": 2, "from form": 3, "to form": 6, "moves": ["Al goes 2.81 Å along about ⟨021⟩, from Al's site to V's site"], "saddle, eV": {"r²SCAN": 2.5, "PBEsol": 2.24, "RPBE": 2.15}}, {"hop": 3, "from form": 6, "to form": 4, "moves": ["Al goes 2.43 Å along about ⟨110⟩, from Al's site to Al's site"], "saddle, eV": {"r²SCAN": 2.5, "PBEsol": 2.26, "RPBE": 2.2}}, {"hop": 4, "from form": 1, "to form": 5, "moves": ["Al goes 2.78 Å along about ⟨02-1⟩, from Al's site to Al's site", "Al goes 2.52 Å along about ⟨1-10⟩, from Al's site to V's site"], "saddle, eV": {"r²SCAN": 2.85, "PBEsol": 2.58, "RPBE": 2.46}}, {"hop": 5, "from form": 5, "to form": 5, "moves": ["Al goes 2.67 Å along about ⟨110⟩, from Al's site to Al's site"], "saddle, eV": {"r²SCAN": 2.87, "PBEsol": 2.63, "RPBE": 2.54}}, {"hop": 6, "from form": 10, "to form": 1, "moves": ["V goes 2.58 Å along about ⟨110⟩, from Al's site to V's site", "Al goes 2.49 Å along about ⟨1-10⟩, from V's site to Al's site"], "saddle, eV": {"r²SCAN": 3.45, "PBEsol": 3.42, "RPBE": 3.16}}, {"hop": 7, "from form": 10, "to form": 12, "moves": ["Al goes 2.37 Å, from Al's site to V's site"], "saddle, eV": {"r²SCAN": 4.08, "PBEsol": 3.65, "RPBE": 3.51}, "r²SCAN Vineyard prefactor from form 1, THz": 450.0}, {"hop": 8, "from form": 11, "to form": 13, "moves": ["V goes 2.05 Å along about ⟨110⟩, from Al's site to Al's site"], "saddle, eV": {"r²SCAN": 4.12, "PBEsol": 3.82, "RPBE": 3.69}}, {"hop": 9, "from form": 7, "to form": 13, "moves": ["Al goes 2.71 Å along about ⟨201⟩, from Al's site to V's site"], "saddle, eV": {"r²SCAN": 4.42, "PBEsol": 4.07, "RPBE": 3.92}}, {"hop": 10, "from form": 9, "to form": 5, "moves": ["V goes 2.9 Å along about ⟨02-1⟩, from Al's site to V's site"], "saddle, eV": {"r²SCAN": 4.26, "PBEsol": 4.14, "RPBE": 3.9}}, {"hop": 11, "from form": 8, "to form": 11, "moves": ["Al goes 2.75 Å along about ⟨021⟩, from Al's site to V's site"], "saddle, eV": {"r²SCAN": 4.48, "PBEsol": 4.11, "RPBE": 3.94}}, {"hop": 12, "from form": 13, "to form": 9, "moves": ["Al goes 2.76 Å along about ⟨021⟩, from V's site to Al's site"], "saddle, eV": {"r²SCAN": 4.55, "PBEsol": 4.18, "RPBE": 4.02}, "r²SCAN Vineyard prefactor from form 1, THz": 1200.0}, {"hop": 13, "from form": 4, "to form": 7, "moves": ["V goes 3.0 Å along about ⟨021⟩, from V's site to Al's site"], "saddle, eV": {"r²SCAN": 4.67, "PBEsol": 4.55, "RPBE": 4.24}, "r²SCAN Vineyard prefactor from form 1, THz": 1000.0}, {"hop": 14, "from form": 6, "to form": 8, "moves": ["V goes 2.92 Å along about ⟨20-1⟩, from V's site to Al's site"], "saddle, eV": {"r²SCAN": 4.66, "PBEsol": 4.63, "RPBE": 4.31}, "r²SCAN Vineyard prefactor from form 1, THz": 700.0}], "directions": {"in the basal plane": {"the hops in one period of r²SCAN's route, each in some orientation and sense": [7, 7, 6, 4, 4, 6, 7, 7, 6, 4, 4, 6], "limiting hop": {"r²SCAN": 7, "PBEsol": 7, "RPBE": 7}, "migration barrier, eV": {"r²SCAN": 4.08, "PBEsol": 3.65, "RPBE": 3.51, "spread": "0.57 eV, or 15% of their mean size"}, "activation energy, with its formation, eV": {"r²SCAN": 7.44, "PBEsol": 6.72, "RPBE": 6.44, "spread": "1.00 eV, or 15% of their mean size"}, "r²SCAN migration volume": 9.0, "rates": {"r²SCAN unstable mode, i THz": 3.0, "r²SCAN Vineyard prefactor from form 1, in the fixed cell, THz": 450.0, "prefactor with thermal expansion, as used, THz": 7500.0, "log10 of the passages over one such saddle each way, per second, over the number of defects in the lowest form": {"100 °C": {"r²SCAN": -39.2, "PBEsol": -33.4, "RPBE": -31.5, "spread": 7.7}, "300 °C": {"r²SCAN": -20.0, "PBEsol": -16.2, "RPBE": -15.0, "spread": 5.0}, "400 °C": {"r²SCAN": -14.6, "PBEsol": -11.4, "RPBE": -10.4, "spread": 4.2}}}, "log10 of the defect's own diffusion coefficient at 300 °C, in cm²/s": {"r²SCAN": -36.1, "PBEsol": -32.3, "RPBE": -31.1}, "limiting saddle, in r²SCAN": {"moving atoms": [{"element": "Al", "off the straight line": 0.07, "neighbours": {"V": "1 at 2.50", "Al": "1 at 2.52, 1 at 2.54, 1 at 2.60, 1 at 2.65, 1 at 2.84, 1 at 3.08"}}], "structure": {"elements, in order": "Al82V25", "positions": [[-5.391, -9.4619, -4.1707], [-1.8717, -11.3897, -6.1962], [-2.831, -9.4517, -4.8667], [-0.0333, -11.2146, -4.1323], [1.8509, -11.2137, -6.1669], [-0.0395, -9.3441, -6.1627], [-7.5435, -11.2402, -4.1368], [-5.5425, -11.2523, -6.15], [-7.489, -9.353, -6.1628], [-5.5971, -9.3636, -0.0639], [-3.6676, -9.391, -2.1508], [-5.5905, -7.4409, -2.0822], [-3.7438, -7.2307, -4.0966], [-1.9439, -7.3951, -6.1924], [-3.7621, -5.5255, -6.1895], [-1.8683, -9.3607, -0.07], [0.0017, -9.3436, -2.0657], [-1.8767, -7.4143, -2.0672], [-0.078, -7.4995, -4.1184], [1.859, -7.496, -6.1467], [0.0163, -5.625, -6.1733], [-9.3656, -9.3648, -0.0298], [-7.5074, -9.3541, -2.0843], [-9.3679, -7.482, -2.0825], [-7.4677, -7.4885, -4.1268], [-5.4984, -7.5061, -6.1658], [-7.4796, -5.6625, -6.1743], [-1.8073, -13.1789, -8.2621], [0.0291, -13.1261, -10.3225], [-1.822, -11.2417, -10.2992], [-5.6089, -5.6051, 0.0058], [-3.7446, -5.5272, -2.0438], [-5.6755, -3.7396, -2.0405], [-3.7476, -3.6419, -4.1104], [-1.8188, -3.7463, -6.1926], [-3.7607, -13.1868, -6.2124], [1.8788, -13.1056, -8.2499], [3.7246, -13.1187, -10.3178], [1.8739, -11.2116, -10.2959], [-1.8741, -5.6009, 0.0053], [0.0273, -5.6125, -2.0475], [-1.8144, -3.7437, -2.0393], [0.065, -3.7565, -4.1189], [1.8971, -3.7727, -6.209], [0.0571, -13.1338, -6.1884], [-5.681, -13.1556, -8.2436], [-3.7422, -13.1655, -10.3132], [-5.6606, -11.2357, -10.2994], [-9.3549, -5.6314, 0.033], [-7.5052, -5.6248, -2.056], [-9.3552, -3.7626, -2.0215], [-7.5502, -3.7514, -4.1238], [-5.6902, -3.7447, -6.1925], [-7.5146, -13.0806, -6.191], [-1.9065, -9.3231, -8.1225], [-0.016, -9.3459, -10.2659], [-1.8689, -7.4768, -10.2804], [-5.6389, -1.8879, 0.0143], [-3.7377, -1.9544, -2.001], [-5.6288, -11.3112, -2.086], [1.8637, -9.3438, -8.2136], [3.7557, -9.3439, -10.2688], [1.8738, -7.4984, -10.3068], [-1.8451, -1.8867, 0.0058], [0.0462, -1.8857, -2.0477], [-1.8453, -11.3131, -2.1026], [-5.592, -9.3232, -8.1741], [-3.7393, -9.3111, -10.2901], [-5.6172, -7.4781, -10.2842], [-9.3589, -1.8523, 0.0114], [-7.5357, -1.874, -2.05], [-9.378, -11.2258, -2.0794], [-1.8552, -5.5863, -8.2556], [0.0144, -5.6174, -10.3237], [-1.8407, -14.9912, -10.3323], [1.8783, -5.6426, -8.2447], [3.7388, -5.6212, -10.3236], [1.8799, -14.995, -10.3342], [-5.636, -5.6036, -8.2422], [-3.7461, -5.5981, -10.3126], [-5.6441, -14.988, -10.3172], [-3.7386, -11.2754, -8.2364], [0.0036, -11.2266, -8.2334], [3.7398, -11.2105, -8.2278], [-3.7447, -7.4186, -8.2604], [-3.7517, -11.6206, -4.036], [-0.008, -7.4749, -8.2305], [1.8292, -9.3499, -4.112], [3.7463, -7.4858, -8.2277], [-7.4742, -7.4929, -0.0014], [-5.6514, -5.5156, -4.1062], [-3.751, -3.7508, -8.2626], [-3.738, -7.4906, -0.0482], [-1.8357, -5.5071, -4.1024], [0.0485, -3.7736, -8.2823], [0.0012, -7.4772, 0.0221], [1.8691, -5.6191, -4.1026], [3.7089, -3.7719, -8.28], [-7.5117, -3.7538, 0.0576], [-5.742, -1.9095, -4.1256], [-3.745, -3.726, 0.0129], [-1.7462, -1.9383, -4.1236], [0.0298, -3.7539, 0.0593], [1.8651, -1.8816, -4.1142], [-7.4676, 0.013, -0.0353], [-3.7386, -0.0178, -0.0813], [-0.0128, 0.0057, -0.022]]}}}, "along c": {"the hops in one period of r²SCAN's route, each in some orientation and sense": [14, 11, 8, 12, 10, 5, 10, 12, 8, 11, 14, 3, 1, 2], "limiting hop": {"r²SCAN": 14, "PBEsol": 13, "RPBE": 13}, "migration barrier, eV": {"r²SCAN": 4.66, "PBEsol": 4.55, "RPBE": 4.24, "spread": "0.42 eV, or 9% of their mean size"}, "form 1 isn't on this route, whose barrier from its own lowest form is, in eV": {"r²SCAN": 4.35, "PBEsol": 4.32, "RPBE": 4.02}, "activation energy, with its formation, eV": {"r²SCAN": 8.02, "PBEsol": 7.63, "RPBE": 7.18, "spread": "0.85 eV, or 11% of their mean size"}, "r²SCAN migration volume": 9.1, "rates": {"r²SCAN unstable mode, i THz": 4.2, "r²SCAN Vineyard prefactor from form 1, in the fixed cell, THz": 700.0, "prefactor with thermal expansion, as used, THz": 12000.0, "prefactor in a method with another limiting hop or lowest form, from r²SCAN's vibrations of those, with thermal expansion, as used, THz": {"PBEsol": 21000.0, "RPBE": 21000.0}, "log10 of the passages over one such saddle each way, per second, over the number of defects in the lowest form": {"100 °C": {"r²SCAN": -46.9, "PBEsol": -45.2, "RPBE": -41.0, "spread": 5.9}, "300 °C": {"r²SCAN": -24.9, "PBEsol": -23.7, "RPBE": -21.0, "spread": 3.9}, "400 °C": {"r²SCAN": -18.8, "PBEsol": -17.8, "RPBE": -15.4, "spread": 3.4}}}, "log10 of the defect's own diffusion coefficient at 300 °C, in cm²/s": {"r²SCAN": -39.8, "PBEsol": -39.1, "RPBE": -36.3}, "limiting saddle, in r²SCAN": {"moving atoms": [{"element": "V", "off the straight line": 0.06, "neighbours": {"Al": "4 at 2.48, 1 at 2.88, 1 at 3.00", "V": "1 at 3.05"}, "moment": 2.33}], "structure": {"elements, in order": "Al82V25", "positions": [[-3.6735, -11.1569, -4.1615], [-1.8589, -11.4131, -6.2353], [-3.667, -9.2914, -6.1421], [0.0673, -11.3623, -4.1332], [1.7841, -11.1366, -6.1549], [-0.0478, -11.2421, -8.2209], [-7.4967, -11.2343, -4.1314], [-5.6284, -11.205, -6.1699], [-7.5109, -9.339, -6.1824], [-5.6184, -9.3727, -0.0254], [-3.7742, -9.3596, -2.0599], [-5.6224, -7.4788, -2.065], [-3.687, -7.53, -4.1177], [-1.859, -7.3052, -6.2414], [-3.7965, -5.5989, -6.1699], [-1.8635, -9.3582, -0.076], [0.0113, -9.3646, -2.1389], [-1.8665, -7.446, -2.0545], [0.0583, -7.3701, -4.0801], [1.702, -7.6271, -6.1513], [0.0595, -5.5727, -6.1817], [-9.3699, -9.3719, -0.0268], [-7.4869, -9.3683, -2.0601], [-9.3437, -7.4738, -2.0488], [-7.5029, -7.4919, -4.1229], [-5.6113, -7.4939, -6.1599], [-7.5331, -5.6919, -6.1692], [-1.8673, -13.2387, -8.2416], [0.0107, -13.1743, -10.3073], [-1.8604, -11.2252, -10.2914], [-5.608, -5.6208, 0.0265], [-3.7625, -5.6173, -2.06], [-5.6142, -3.7479, -2.0424], [-3.7707, -3.7577, -4.1115], [-1.8792, -3.7857, -6.1819], [-3.7835, -13.1973, -6.1761], [1.9024, -13.1424, -8.2458], [3.7458, -13.1201, -10.3036], [1.9007, -11.234, -10.3016], [-1.8804, -5.6078, 0.0043], [0.0173, -5.5901, -2.0357], [-1.8853, -3.7473, -2.0527], [0.0157, -3.7597, -4.1035], [1.9382, -3.7667, -6.1807], [0.0534, -13.2213, -6.1977], [-5.6592, -13.1376, -8.2364], [-3.7464, -13.167, -10.3073], [-5.6516, -11.2139, -10.2952], [-9.3647, -5.6091, 0.0311], [-7.4815, -5.6135, -2.0396], [-9.3431, -3.7485, -2.0431], [-7.4674, -3.7481, -4.113], [-5.6836, -3.7704, -6.185], [-7.5166, -13.0684, -6.1907], [-1.8048, -9.2436, -8.0608], [-0.0079, -9.291, -10.2818], [-1.8755, -7.4614, -10.2839], [-5.6155, -1.8543, -0.0041], [-3.7615, -1.8628, -2.0805], [-5.6155, -11.2354, -2.0853], [1.8573, -9.3161, -8.2437], [3.734, -9.3378, -10.2826], [1.878, -7.4654, -10.3103], [-1.8791, -1.8778, -0.012], [0.0131, -1.8947, -2.0569], [-1.8656, -11.2706, -2.0763], [-5.6324, -9.3173, -8.2259], [-3.7387, -9.2934, -10.2828], [-5.6357, -7.479, -10.3093], [-9.3659, -1.8627, 0.0014], [-7.4808, -1.8705, -2.0566], [-9.3484, -11.2434, -2.0685], [-1.8852, -5.5842, -8.2727], [0.0051, -5.6069, -10.3259], [-1.8773, -15.0082, -10.3312], [1.8909, -5.6313, -8.2405], [3.7444, -5.6185, -10.3313], [1.8975, -15.0, -10.3205], [-5.6508, -5.6266, -8.2437], [-3.7648, -5.6129, -10.3249], [-5.6422, -14.9931, -10.3186], [-3.6754, -11.2306, -8.2552], [3.7346, -11.2109, -8.2365], [-5.6182, -9.3502, -4.119], [-3.7763, -7.4278, -8.2583], [-0.9548, -9.3631, -5.1825], [0.0002, -7.3985, -8.249], [1.8903, -9.368, -4.0835], [3.7317, -7.4773, -8.2466], [-7.4902, -7.4833, 0.0394], [-5.6314, -5.6241, -4.0946], [-3.7899, -3.784, -8.2539], [-3.7409, -7.4937, -0.0045], [-1.8833, -5.5914, -4.0976], [0.04, -3.797, -8.2635], [0.0001, -7.4855, -0.0078], [1.9065, -5.5865, -4.0861], [3.7438, -3.7783, -8.2613], [-7.484, -3.7466, 0.0643], [-5.6127, -1.8634, -4.14], [-3.7608, -3.7362, 0.0191], [-1.8838, -1.9091, -4.1452], [0.0007, -3.7395, 0.0178], [1.9005, -1.9201, -4.1283], [-7.4958, -0.0043, -0.0157], [-3.7299, 0.0061, -0.048], [-0.0176, 0.0032, -0.057]]}}}}, "for reference, copper's vacancy, calculated alike": {"migration barrier, eV": {"r²SCAN": 0.81, "PBEsol": 0.82, "RPBE": 0.69}, "activation energy, with its formation, eV": {"r²SCAN": 1.96, "PBEsol": 2.07, "RPBE": 1.68}}, "doubts": ["Some of these results are doubtful; see the notes after them."], "notes_on_the_results": {"doubts": ["The search found other magnetic states, lower by up to 0.39 eV in r²SCAN, 0.09 eV in PBEsol and 0.18 eV in RPBE. Their energies are used, but their structures weren't relaxed again. r²SCAN tends to overstate metals' magnetism."]}, "run_times": ["r²SCAN relaxation of the crystal, and its stresses in each functional, in our DFT code (4 atoms): 86 s on 16 vCPUs (AMD EPYC).", "r²SCAN relaxation in our DFT code, 12 runs (107 to 108 atoms): 15 to 84 s each on 16 vCPUs (AMD EPYC).", "r²SCAN single point, with a search for lower electronic states, in our DFT code (108 atoms): 1,029 s on 16 vCPUs (AMD EPYC).", "PBEsol single point, with a search for lower electronic states, in our DFT code (108 atoms): 137 s on 16 vCPUs (AMD EPYC).", "RPBE single point, with a search for lower electronic states, in our DFT code (108 atoms): 148 s on 16 vCPUs (AMD EPYC).", "r²SCAN vibrations in our DFT code, 5 runs (107 to 108 atoms): 14 to 453 s each on one H200.", "search for forms and paths on a learned potential (107 atoms): 1,553 s on 16 vCPUs (AMD EPYC).", "r²SCAN single points on proposed structures in our DFT code, 10 runs (107 atoms): 88 to 160 s each on 16 vCPUs (AMD EPYC).", "r²SCAN climbing-image elastic band in our DFT code, 14 runs (107 atoms): 14 to 37 s each on one H200.", "r²SCAN relaxation in our DFT code, 3 runs (107 atoms): 7 to 14 s each on one H200.", "r²SCAN single point, with a search for lower electronic states, in our DFT code, 27 runs (107 atoms): 15 to 41 s each on one H200.", "PBEsol single point, with a search for lower electronic states, in our DFT code, 27 runs (107 atoms): 11 to 22 s each on one H200.", "RPBE single point, with a search for lower electronic states, in our DFT code, 27 runs (107 atoms): 12 to 27 s each on one H200."]}